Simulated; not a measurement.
{"film": "amorphous InGaZnO₄ of low density (5.24 g/cm³)", "defect": "an oxygen vacancy", "series": "Oxygen vacancies in amorphous InGaZnO₄ of low density (5.24 g/cm³), from site to site", "method": "Plane-wave PAW DFT in our DFT code, at the one k-point (¼, ¼, ¼) and at the film's own fixed lattice. r²SCAN found the structures, with the middle of a smooth cutoff at 330 eV in the searches and then at 540 eV. HSE06, DD-PBE0 and HISS are single points at those structures, at 510 eV. DD-PBE0 has 1/ε∞ = 0.307 of exact exchange, by the film's calculated ε∞, and HISS is a double range-separated hybrid. An even number of electrons was relaxed without spin, and then tested for a lower magnetic state in r²SCAN, but in the hybrids only at saddles with a narrow gap. \"HSE06, relaxed\" is no single point, but has each structure converged again in HSE06. At each charge DFT relaxed starting structures about the site, and for a full shell that stayed there a learned potential proposed more. The lowest form at the site was taken, which needn't be the lowest in the cell. Where hops were searched, it then settled, step by step, into any lower minimum that it reaches with its electrons kept, either over less than 0.2 eV or, if that minimum is no hop away, by a way no higher than its lowest hop. Values are for the settled form unless they say otherwise. A vacancy lies at that O site of the perfect film which is left over when all O are matched to those by the least movement, so it can move while trapped electrons stay on some of the same metals. An ionised one often settles at another site, and its main level then includes that move. Annealing, which wasn't done, would let an ionised one find lower sites and the glass close up further about it, and so raise its levels. A hop moves an O or H by over 1.5 Å to another site, or changes what an H is bonded to. It keeps any trapped electrons at every minimum and saddle on its way, and in r²SCAN has a barrier back of at least 0.15 eV. Its barrier is r²SCAN's highest saddle over the start, with no zero-point energy or correction for images. Where it has several, those within 0.1 eV of that one were tested too, and some lower ones, as where its prefactor is large. Its rate adds the waiting time over any of them that lengthens the wait by a quarter or more in some method. An untested one may still be the slowest. A rate is along that one way, and counts no time in any minimum but the start. A hop's end may fall further. A single hop may be undone, so these aren't the activation energies of diffusion. Climbing-image nudged elastic bands (NEBs) ran towards the likeliest neighbouring minima. A saddle was sought at each hump, and any that converged was relaxed down both sides, until saddles, or NEBs with no hump, joined the two ends, or a few rounds had run. The lowest hops found are given, with each sort of end in turn. Rates are from harmonic transition-state theory with quantum modes and no thermal expansion, times Skodje and Truhlar's tunnelling factor for a parabolic barrier. A prefactor is one saddle's rate divided by exp(−barrier/kT), so it includes the zero-point energy, which the barrier leaves out. Every method's rate has r²SCAN's prefactor, in which any other mode within 15 cm⁻¹ of zero counts as 15. The modes are the whole cell's, at the lower cutoff. Structures and charges are r²SCAN's. In, Ga and Zn count as bonded to O within 2.65, 2.35 and 2.5 Å, and to H within 2.45, 2.2 and 2.25. A bond to O is broken or made if it passes that by 0.15 Å on both sides. Coordinates are in Å from the O, the vacant site, the H or the middle of two H.", "film's_making": "The film is modelled by 8 cubic, periodic and stoichiometric cells of 168 atoms, with no surface and no hydrogen of their own. A learned potential cooled each from a melt, at 10 K/ps from 1,900 to 700 K, in a swollen box that it then released, which left it less dense, with wider voids. r²SCAN relaxed the cells to zero pressure, though a cube keeps a shear stress of about 1 GPa, and aged them: it put a vacancy (neutral, and +2) or a proton at each O, or a hydride beside each metal atom, relaxed, undid that and relaxed again, and kept any form that was over 0.04 eV lower with no O–O or metal–metal bond. A wider search can still find lower ones. A sputtered or ALD film isn't made so, and its structure may differ.", "known_errors": "At 34 sites r²SCAN's search was repeated with twice the effort and another seed. Of their 50 lowest barriers, 37 stayed within 0.05 eV. The rest moved by a median of 24%, and three several-fold, mostly as the defect began in another form. At the full cutoff and with opposite finite differences, 12 hops' r²SCAN prefactors moved by 0.08 of a decade (root mean square; 20%), but the harmonic approximation itself wasn't tested. Converged again in cells eight times as large, in r²SCAN at the lower cutoff, 61 barriers moved by 0.10 eV (root mean square; 12% of their mean), and most where the defect rearranges the film widely. Nine more had saddles whose filled level lay over r²SCAN's conduction edge or within 0.3 eV of it, and at least four of those ionised. Even with their electrons kept at the defect, the nine fell by 25% on average (17% in HSE06 at those structures), and two by over 75%. At the same structures, 31 r²SCAN barriers differed in VASP by 0.05 eV (root mean square; 6%). Against the RPA at the same structures, 36 barriers of defects with H were on average 12% lower in r²SCAN, and 7 to 8% in HSE06 and DD-PBE0, while HISS's scattered by 12%. For 24 of bare vacancies, the root mean square difference was 5% in HSE06 and DD-PBE0, 10% in r²SCAN and 14% in HISS. ", "lab_check": "We found no measured barrier or rate that is known to be this defect's, so these values are unchecked. Models of films' anneals and transistors' drift that were built on like calculations have missed their tests against measurements.", "cell": {"atoms": "In24 Ga24 Zn24 O96", "side_Å": 13.43, "film's_density_g/cm³": 5.24}, "site": "cell 1, site 128 (GaZn2), an O that was chosen at random, apart from its cell's others", "charges": [{"charge": "+2", "start": {"vacant_O_site_in_the_perfect_film,_which_isn't_the_chosen_one": {"its_metals_(and_how_many_O_each_has)": "Ga at 1.85 Å (4 O), Ga at 1.88 Å (5 O), In at 2.20 Å (6 O)", "Bader_charge_e": -1.33, "electron's_potential_energy_over_the_mean_at_O_eV": 0.5}}, "search": "21 relaxations at neighbouring places, 44 NEBs and 48 saddles", "hops": [{"hop": "the vacancy moves", "saddles_on_the_way": 2, "at_the_highest": "a rearrangement on the way", "film's_change": {"furthest_move": "O by 1.81 Å", "move_over_0.5_Å": "16 O, 5 Zn, 2 Ga and 1 In", "bonds_broken": "4 In–O, 1 Ga–O and 4 Zn–O", "bonds_made": "5 In–O, 2 Ga–O and 4 Zn–O"}, "saddle": {"its_unstable_mode_moves_most": "O", "moving_O's_metals": "Ga at 1.82 Å (4 O), In at 2.07 Å (5 O)", "atoms_within_3.5_Å_of_the_moving_O_xyz": "O 0.00 0.00 0.00; Ga -0.20 0.23 -1.79; In -1.23 -0.83 1.45; Ga 1.27 -2.19 -0.11; In -0.99 2.45 0.43; O 0.31 -2.32 1.37; O 1.56 0.56 -2.27; O -0.88 1.99 -1.94; O -1.32 -1.13 -2.34; O -2.04 1.10 1.92; O 0.73 2.61 1.59; O 2.87 -1.44 -0.23; O -2.89 -1.62 0.33", "imaginary_wavenumber_cm⁻¹": 187}, "end": {"metals_about_the_emptied_site": "In2Ga"}, "end_over_the_start_eV": {"r²SCAN": -0.19, "HSE06": 0.02, "DD-PBE0": 0.15, "HISS": 0.3, "HSE06, relaxed": -0.07}, "barrier_eV": {"r²SCAN": 0.98, "HSE06": 1.03, "DD-PBE0": 1.07, "HISS": 1.06, "HSE06, relaxed": 1.05}, "barrier's_range_across_methods": {"eV": 0.08, "percent_of_their_mean": 8}, "zero-point_change_eV": -0.03, "rates": {"100 °C": {"prefactor_THz": 31.0, "log10_of_the_rate_per_second": {"r²SCAN": 0.2, "HSE06": -0.5, "DD-PBE0": -0.9, "HISS": -0.8, "HSE06, relaxed": -0.7}, "range_in_decades": 1.1}, "250 °C": {"prefactor_THz": 29.0, "log10_of_the_rate_per_second": {"r²SCAN": 4.0, "HSE06": 3.5, "DD-PBE0": 3.2, "HISS": 3.3, "HSE06, relaxed": 3.4}, "range_in_decades": 0.8}, "400 °C": {"prefactor_THz": 29.0, "log10_of_the_rate_per_second": {"r²SCAN": 6.1, "HSE06": 5.7, "DD-PBE0": 5.5, "HISS": 5.6, "HSE06, relaxed": 5.6}, "range_in_decades": 0.6}}}, {"hop": "the vacancy moves", "saddles_on_the_way": 1, "film's_change": {"furthest_move": "O by 2.83 Å", "move_over_0.5_Å": "10 O, 1 Ga, 2 Zn and 3 In", "bonds_broken": "3 In–O, 2 Ga–O and 2 Zn–O", "bonds_made": "3 In–O, 2 Ga–O and 3 Zn–O"}, "saddle": {"its_unstable_mode_moves_most": "Ga", "moving_O's_metals": "Ga at 1.92 Å (5 O), Ga at 2.08 Å (5 O), In at 2.16 Å (5 O)", "atoms_within_3.5_Å_of_the_moving_O_xyz": "O 0.00 0.00 0.00; Ga -0.87 1.40 0.99; Ga 1.40 1.24 -0.92; In -1.67 -0.90 -1.03; O 0.98 2.15 0.72; O -2.60 0.20 0.62; Ga 0.87 -1.17 2.25; O -0.27 -2.09 -1.97; Zn 0.94 -2.69 -0.65; O 1.40 0.39 -2.64; O 1.11 -2.60 1.21; O 3.17 1.13 -0.36; O -2.56 0.66 -2.17; O -1.00 1.73 2.78; O -1.63 3.00 0.34", "imaginary_wavenumber_cm⁻¹": 97}, "end": {"metals_about_the_emptied_site": "In2Ga"}, "end_over_the_start_eV": {"r²SCAN": 0.64, "HSE06": 0.65, "DD-PBE0": 0.64, "HISS": 0.63, "HSE06, relaxed": 0.67}, "barrier_eV": {"r²SCAN": 1.24, "HSE06": 1.33, "DD-PBE0": 1.38, "HISS": 1.51, "HSE06, relaxed": 1.35}, "barrier's_range_across_methods": {"eV": 0.27, "percent_of_their_mean": 20}, "zero-point_change_eV": -0.03, "rates": {"100 °C": {"prefactor_THz": 1.7, "log10_of_the_rate_per_second": {"r²SCAN": -4.5, "HSE06": -5.7, "DD-PBE0": -6.4, "HISS": -8.1, "HSE06, relaxed": -6.0}, "range_in_decades": 3.6}, "250 °C": {"prefactor_THz": 1.4, "log10_of_the_rate_per_second": {"r²SCAN": 0.2, "HSE06": -0.7, "DD-PBE0": -1.1, "HISS": -2.4, "HSE06, relaxed": -0.8}, "range_in_decades": 2.6}, "400 °C": {"prefactor_THz": 1.3, "log10_of_the_rate_per_second": {"r²SCAN": 2.8, "HSE06": 2.2, "DD-PBE0": 1.8, "HISS": 0.8, "HSE06, relaxed": 2.0}, "range_in_decades": 2.0}}}, {"hop": "the vacancy moves", "saddles_on_the_way": 1, "film's_change": {"furthest_move": "O by 2.24 Å", "move_over_0.5_Å": "8 O, 2 Zn, 3 Ga and 2 In", "bonds_broken": "2 In–O, 3 Ga–O and 2 Zn–O", "bonds_made": "3 In–O, 1 Ga–O and 4 Zn–O"}, "saddle": {"its_unstable_mode_moves_most": "O", "moving_O's_metals": "Zn at 1.91 Å (4 O), In at 2.07 Å (6 O), Zn at 2.47 Å (5 O)", "atoms_within_3.5_Å_of_the_moving_O_xyz": "O 0.00 0.00 0.00; Zn -1.13 -1.53 0.24; In 1.55 0.00 -1.37; Zn -1.72 0.58 -1.68; Ga 1.58 -1.27 1.63; Ga -2.08 1.31 1.32; O 0.49 -2.57 0.97; O 0.97 0.18 2.62; O -0.02 0.31 -2.88; O -0.64 2.42 1.56; O -1.85 -1.61 -1.77; O -2.79 1.29 -0.32; O 1.15 -2.05 -2.05; O 2.77 -1.43 0.18; Ga 1.13 2.07 2.09; O -1.96 -0.35 2.47; Ga -0.43 -1.57 -2.89; O 2.39 1.97 -1.27; Ga 1.63 -2.99 -0.59", "imaginary_wavenumber_cm⁻¹": 129}, "end": {"metals_about_the_emptied_site": "InGa2Zn"}, "end_over_the_start_eV": {"r²SCAN": 1.53, "HSE06": 1.87, "DD-PBE0": 2.03, "HISS": 2.39, "HSE06, relaxed": 1.84}, "barrier_eV": {"r²SCAN": 1.87, "HSE06": 2.15, "DD-PBE0": 2.3, "HISS": 2.62, "HSE06, relaxed": 2.14}, "barrier's_range_across_methods": {"eV": 0.75, "percent_of_their_mean": 34}, "zero-point_change_eV": -0.13, "rates": {"100 °C": {"prefactor_THz": 530.0, "log10_of_the_rate_per_second": {"r²SCAN": -10.5, "HSE06": -14.3, "DD-PBE0": -16.3, "HISS": -20.7, "HSE06, relaxed": -14.2}, "range_in_decades": 10.1}, "250 °C": {"prefactor_THz": 290.0, "log10_of_the_rate_per_second": {"r²SCAN": -3.5, "HSE06": -6.2, "DD-PBE0": -7.7, "HISS": -10.8, "HSE06, relaxed": -6.2}, "range_in_decades": 7.2}, "400 °C": {"prefactor_THz": 220.0, "log10_of_the_rate_per_second": {"r²SCAN": 0.4, "HSE06": -1.7, "DD-PBE0": -2.9, "HISS": -5.3, "HSE06, relaxed": -1.7}, "range_in_decades": 5.6}}}]}, {"charge": "0", "start": {"vacant_O_site_in_the_perfect_film": {"its_metals_(and_how_many_O_each_has)": "Ga at 1.82 Å (4 O), Zn at 1.87 Å (4 O), Zn at 1.88 Å (4 O)", "Bader_charge_e": -1.3, "electron's_potential_energy_over_the_mean_at_O_eV": 0.37}, "trapped_electrons": {"of_the_highest_filled_level": "Zn with 2 O has 15% (and gains 0.42 e), Zn with 3 O has 12% (and gains 0.33 e), Ga with 3 O has 12% (and gains 0.54 e)", "closest_of_those_metals": "Zn–Ga at 2.55 Å, against 3.09 in the perfect film"}}, "search": "13 relaxations at neighbouring places, 12 NEBs and 14 saddles", "ionising": "It can give electrons to the conduction band. In r²SCAN the lowest such way found has its top 0.45 eV over the start. That is only an upper bound, and has no rate, since the band lies well over its true edge at this k-point. That way is lower than any hop that was found at this charge, so in r²SCAN it would probably ionise first.", "hops": [{"hop": "the vacancy moves", "saddles_on_the_way": 1, "film's_change": {"furthest_move": "O by 3.13 Å", "move_over_0.5_Å": "5 O, 1 In, 1 Ga and 2 Zn", "bonds_broken": "4 In–O, 1 Ga–O and 1 Zn–O", "bonds_made": "3 Ga–O and 3 Zn–O"}, "saddle": {"its_unstable_mode_moves_most": "O", "moving_O's_metals": "Zn at 2.04 Å (4 O), Zn at 2.05 Å (3 O), In at 2.11 Å (4 O), Zn at 2.31 Å (5 O)", "atoms_within_3.5_Å_of_the_moving_O_xyz": "O 0.00 0.00 0.00; Zn 1.81 -0.27 0.90; Zn 0.97 0.98 -1.52; In -1.87 0.02 0.98; Zn 0.51 -1.90 -1.21; O 1.61 -2.22 0.54; O -1.60 -1.73 -1.52; O 1.67 -0.71 -2.18; Ga 1.28 2.53 0.68; O -2.91 1.15 -0.36; O 1.62 0.10 2.80; Zn -2.55 -0.02 -2.02; O -1.68 0.27 2.97; O 0.19 2.66 2.17; O 0.26 3.38 -0.65", "imaginary_wavenumber_cm⁻¹": 128}, "end": {"trapped_electrons": {"of_the_highest_filled_level": "In with 3 O has 21% (and gains 0.71 e), In with 4 O has 12% (and gains 0.39 e)", "closest_of_those_metals": "In–In at 2.78 Å, against 3.19 in the perfect film"}, "metals_about_the_emptied_site": "In2Ga"}, "end_over_the_start_eV": {"r²SCAN": 0.32, "HSE06": 0.2, "DD-PBE0": 0.2, "HISS": 0.24, "HSE06, relaxed": 0.2}, "barrier_eV": {"r²SCAN": 2.41, "HSE06": 2.71, "DD-PBE0": 2.93, "HISS": 3.28, "HSE06, relaxed": 2.71}, "barrier's_range_across_methods": {"eV": 0.87, "percent_of_their_mean": 31}, "zero-point_change_eV": -0.11, "rates": {"100 °C": {"prefactor_THz": 10000.0, "log10_of_the_rate_per_second": {"DD-PBE0": -23.5, "HISS": -28.2}, "range_in_decades": 4.7}, "250 °C": {"prefactor_THz": 7100.0, "log10_of_the_rate_per_second": {"DD-PBE0": -12.4, "HISS": -15.7}, "range_in_decades": 3.3}, "400 °C": {"prefactor_THz": 6100.0, "log10_of_the_rate_per_second": {"DD-PBE0": -6.1, "HISS": -8.7}, "range_in_decades": 2.6}}, "notes": ["At the saddle, in r²SCAN, HSE06 and relaxed HSE06, the highest filled level lies over the conduction edge or within 0.3 eV of it, so in a larger cell the band may take its electrons.", "Its prefactor is unusually large, as the modes are much softer at the saddle. The harmonic rate may be too high."]}]}], "note_on_the_runs": "A run of rough relaxations has up to four, with the time of all and the steps of the longest.", "run_times": ["rough r²SCAN relaxations of a search, in our DFT code, 7 runs (167 atoms): 43 to 513 s each on 8 vCPUs (AMD EPYC).", "rough r²SCAN bands, with their saddles and descents, in our DFT code, 56 runs (167 atoms): 99 to 2,045 s each on 8 vCPUs (AMD EPYC, Intel Xeon).", "rough r²SCAN relaxations of a search, in our DFT code, 3 runs (167 atoms): 780 to 1,176 s each on 4 vCPUs (AMD EPYC).", "r²SCAN saddle search and single point, in our DFT code, 5 runs (167 atoms): 342 to 981 s each on 8 vCPUs (AMD EPYC).", "single points in HSE06, DD-PBE0, HISS, with the search for lower states, in our DFT code, 6 runs (167 atoms): 40 to 63 s each on one H100.", "HSE06 saddle search and single point, in our DFT code, 3 runs (167 atoms): 31 to 40 s each on one H100.", "r²SCAN relaxation and single point, in our DFT code, 4 runs (167 atoms): 291 to 824 s each on 8 vCPUs (AMD EPYC, Intel Xeon).", "HSE06 relaxation and single point, in our DFT code, 3 runs (167 atoms): 24 to 33 s each on one H100.", "the whole cell's rough r²SCAN force constants, by finite differences, in our DFT code, 4 runs (167 atoms): 170 to 224 s each on one H100.", "single points in HSE06, DD-PBE0, HISS, with the search for lower states, in our DFT code, 2 runs (167 atoms): 50 to 122 s each on one H200.", "HSE06 saddle search and single point, in our DFT code (167 atoms): 43 s on one H200.", "HSE06 relaxation and single point, in our DFT code (167 atoms): 26 s on one H200.", "the whole cell's rough r²SCAN force constants, by finite differences, in our DFT code, 2 runs (167 atoms): 184 to 212 s each on one H200."]}